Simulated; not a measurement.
{"formula": "Pd8Sn2P", "space_group": "C2/m", "property": "plasma frequency and Fermi velocity", "method": {"name": "r²SCAN", "program": "The DFT code and BoltzTraP2 26.3.1", "known_error": "In our tests on 28 metals, its plasma frequencies missed the measured ones by 13% in the median and were mostly too high, most of all in the magnets Fe and FeSn, at 1.7 and 2.6 times the measured."}, "notes": ["BoltzTraP2 interpolated the bands from 2684 irreducible k-points. The sums over the Fermi surface are at 300 K, without spin–orbit coupling. The plasma frequency is Drude's, unscreened. All electrons are taken to have one mean free path λ, which isn't calculated. Correlations that make electrons heavier are left out."], "caution": "The crystal's structure or ground state is in some doubt; see the notes after the results.", "structure": {"cell": {"a": 14.884, "b": 4.461, "c": 5.678, "beta": 111.46}, "sites": [["Pd", "4i", 0.1179, 0, 0.3924], ["Pd", "4i", 0.1366, 0, 0.9032], ["Pd", "4i", 0.3027, 0, 0.7757], ["Pd", "4i", 0.4941, 0, 0.2345], ["Sn", "4i", 0.3207, 0, 0.3135], ["P", "2a", 0, 0, 0]], "relaxed_in": "r²SCAN", "starting_structure": "a guess, made by putting other elements into a known structure and scaling its cell"}, "values": {"plasma_frequency_eV": 4.36, "rms_fermi_velocity_1e5_m_per_s": 5.9, "resistivity_times_mean_free_path_1e-16_ohm_m2": 16.3, "lowest_plasma_frequency_eV": 3.18, "highest_plasma_frequency_eV": 5.84, "resistivity_times_mean_free_path_along_best_axis_1e-16_ohm_m2": 9.7, "resistivity_times_mean_free_path_along_worst_axis_1e-16_ohm_m2": 28.3}, "ground_state": {"method": "r²SCAN", "program": "dft", "energy_above_hull_meV_per_atom": 39, "magnetic_order": "none"}, "notes_on_the_results": {"notes": ["The plasma frequency is 5.84 eV along b, 3.60 at 9° from c and 3.18 at 9° from the normal to the bc plane, with a root mean square of 4.36. On their own k-mesh, these sums have 0.33 states per eV and atom at the Fermi level.", "The resistivity times λ is 9.70 × 10⁻¹⁶ Ω m² along b, 22.1 at 6° from the normal to the ab plane and 28.3 at 6° from a, with a harmonic mean of 16.3.", "The remaining notes are on the crystal's structure and ground state.", "The crystal's relaxation moved far from the starting structure."]}, "run_times": {"this_property": ["r²SCAN single point with band energies, 9 runs (11 atoms, 243 k-points): from 9 s (bands at 124 k-points) to 43 s (bands at 947 k-points) on 16 vCPUs, summing to 3.5 min.", "BoltzTraP2, band interpolation and Boltzmann transport, 4 runs (11 atoms, 5 bands): from 3 s (124 irreducible k-points) to 39 s (2,684 irreducible k-points) on 4 vCPUs (AMD EPYC), summing to 55 s.", "Together these used 59 vCPU-minutes."]}}